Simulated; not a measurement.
{"series": "Ordered monolayers: O–H* + R–SiMe₂(NMe₂) → O–SiMe₂R* + HNMe₂; hydroxylated wurtzite ZnO(0001), with 5.6 bridging OH per nm²; 2.22 molecules per nm²", "what_changes": "the tail", "about": "These values are gathered from the members' own records, and the series may have further members that aren't given here. A pair of members is compared in the methods that have both. The methods disagree on it if two put it in opposite orders, each by more than any stated margin, and it's otherwise too close to tell if one is within that margin. Signs are counted likewise. A percentage is null where the mean size is within the margin. Agreement between methods doesn't show that they're right.", "quantities": [{"quantity": "the energy of the equation, per molecule, in eV", "methods_and_checks": ["Plane-wave PAW DFT in VASP 6.6.1, at 0 K with no vibrations. rev-vdW-DF2 relaxed the structures, and r²SCAN+rVV10, optB88-vdW and BEEF-vdW are single points on those. These calculations missed our marks against measured monolayers, as their changes of work function are off by 69 to 87%, mostly too negative, and their energies are unchecked. A second, harder search of 55 random layers found a packing over 0.1 eV lower for 3 of them, by up to 0.3 eV (16%). It moved their changes of work function, which depend strongly on the packing, by about 0.14 eV (12%) on average, and by up to 1.6 eV."], "members": [{"member": "R = butyl", "rev-vdW-DF2": -1.08, "r²SCAN+rVV10": -1.22, "optB88-vdW": -1.32, "BEEF-vdW": -0.98}, {"member": "R = phenyl", "rev-vdW-DF2": -1.13, "r²SCAN+rVV10": -1.31, "optB88-vdW": -1.38, "BEEF-vdW": -0.99}, {"member": "R = octyl", "rev-vdW-DF2": -1.29, "r²SCAN+rVV10": -1.43, "optB88-vdW": -1.64, "BEEF-vdW": -1.14}, {"member": "R = 1H,1H,2H,2H-perfluorodecyl", "rev-vdW-DF2": -1.43, "r²SCAN+rVV10": -1.68, "optB88-vdW": -1.95, "BEEF-vdW": -1.52}, {"member": "R = dodecyl", "rev-vdW-DF2": -1.61, "r²SCAN+rVV10": -1.74, "optB88-vdW": -2.09, "BEEF-vdW": -1.47}, {"member": "R = octadecyl", "rev-vdW-DF2": -2.09, "r²SCAN+rVV10": -2.2, "optB88-vdW": -2.78, "BEEF-vdW": -1.85}], "agreement": {"margin": 0.1, "all methods": {"on_each_member's_sign": {"agree": 6, "disagree": 0}, "on_each_pair's_order": {"agree": 13, "disagree": 0, "too_close_to_tell": 2}}, "r²SCAN+rVV10 against rev-vdW-DF2": {"on_each_member's_sign": {"agree": 6, "disagree": 0}, "on_each_pair's_order": {"agree": 13, "disagree": 0, "too_close_to_tell": 2}, "mean_difference": -0.158, "mean_absolute_difference_as_percent_of_the_mean_size": 11.0, "mean_absolute_difference_in_changes_between_members_as_percent_of_their_mean_size": 12.8}, "optB88-vdW against rev-vdW-DF2": {"on_each_member's_sign": {"agree": 6, "disagree": 0}, "on_each_pair's_order": {"agree": 14, "disagree": 0, "too_close_to_tell": 1}, "mean_difference": -0.422, "mean_absolute_difference_as_percent_of_the_mean_size": 29.3, "mean_absolute_difference_in_changes_between_members_as_percent_of_their_mean_size": 48.1}, "BEEF-vdW against rev-vdW-DF2": {"on_each_member's_sign": {"agree": 6, "disagree": 0}, "on_each_pair's_order": {"agree": 13, "disagree": 0, "too_close_to_tell": 2}, "mean_difference": 0.113, "mean_absolute_difference_as_percent_of_the_mean_size": 10.0, "mean_absolute_difference_in_changes_between_members_as_percent_of_their_mean_size": 27.1}}}, {"quantity": "the change of work function, in eV", "methods_and_checks": ["Plane-wave PAW DFT in VASP 6.6.1, at 0 K with no vibrations. rev-vdW-DF2 relaxed the structures, and r²SCAN+rVV10, optB88-vdW and BEEF-vdW are single points on those. These calculations missed our marks against measured monolayers, as their changes of work function are off by 69 to 87%, mostly too negative, and their energies are unchecked. A second, harder search of 55 random layers found a packing over 0.1 eV lower for 3 of them, by up to 0.3 eV (16%). It moved their changes of work function, which depend strongly on the packing, by about 0.14 eV (12%) on average, and by up to 1.6 eV."], "members": [{"member": "R = butyl", "rev-vdW-DF2": 0.67, "r²SCAN+rVV10": 0.72, "optB88-vdW": 0.67, "BEEF-vdW": 0.69}, {"member": "R = phenyl", "rev-vdW-DF2": 0.68, "r²SCAN+rVV10": 0.72, "optB88-vdW": 0.68, "BEEF-vdW": 0.7}, {"member": "R = octyl", "rev-vdW-DF2": 0.66, "r²SCAN+rVV10": 0.71, "optB88-vdW": 0.66, "BEEF-vdW": 0.68}, {"member": "R = 1H,1H,2H,2H-perfluorodecyl", "rev-vdW-DF2": 1.3, "r²SCAN+rVV10": 1.37, "optB88-vdW": 1.3, "BEEF-vdW": 1.32}, {"member": "R = dodecyl", "rev-vdW-DF2": 0.64, "r²SCAN+rVV10": 0.69, "optB88-vdW": 0.64, "BEEF-vdW": 0.65}, {"member": "R = octadecyl", "rev-vdW-DF2": 0.62, "r²SCAN+rVV10": 0.67, "optB88-vdW": 0.62, "BEEF-vdW": 0.63}], "agreement": {"margin": 0.3, "all methods": {"on_each_member's_sign": {"agree": 6, "disagree": 0}, "on_each_pair's_order": {"agree": 5, "disagree": 0, "too_close_to_tell": 10}}, "r²SCAN+rVV10 against rev-vdW-DF2": {"on_each_member's_sign": {"agree": 6, "disagree": 0}, "on_each_pair's_order": {"agree": 5, "disagree": 0, "too_close_to_tell": 10}, "mean_difference": 0.0517, "mean_absolute_difference_as_percent_of_the_mean_size": 6.8, "mean_absolute_difference_in_changes_between_members_as_percent_of_their_mean_size": null}, "optB88-vdW against rev-vdW-DF2": {"on_each_member's_sign": {"agree": 6, "disagree": 0}, "on_each_pair's_order": {"agree": 5, "disagree": 0, "too_close_to_tell": 10}, "mean_difference": 0.0, "mean_absolute_difference_as_percent_of_the_mean_size": 0.0, "mean_absolute_difference_in_changes_between_members_as_percent_of_their_mean_size": null}, "BEEF-vdW against rev-vdW-DF2": {"on_each_member's_sign": {"agree": 6, "disagree": 0}, "on_each_pair's_order": {"agree": 5, "disagree": 0, "too_close_to_tell": 10}, "mean_difference": 0.0167, "mean_absolute_difference_as_percent_of_the_mean_size": 2.2, "mean_absolute_difference_in_changes_between_members_as_percent_of_their_mean_size": null}}}]}